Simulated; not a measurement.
{"step": "CH2NH2* → CHNH2* + H*", "face": "RhAl(110)", "method": "r²SCAN+rVV10 single points in two plane-wave PAW programs, our DFT code and VASP 6.6.1 (at 600 eV, mostly on its GW or hard potentials, with real-space projectors and from a rough start in RPBE), on a saddle and the minima on its two sides, as rev-vdW-DF2 made them from a learned potential's path. They share the slab of 64 atoms, the k-mesh and the smearing. Both values are without spin, so that they can be compared. rev-vdW-DF2 found no moment at the saddle, though r²SCAN may have a lower, magnetic state. The minima needn't be the lowest states of the reactants and products, and a star marks what is adsorbed. This tests the programs, and says nothing of the functional's own error.", "bonded": {"before": "C to 1 Rh; N to 1 Al", "top": "C to 1 Al and 2 Rh; H to 1 Rh; N to 1 Al", "after": "C to 1 Al and 2 Rh; H to 2 Rh; N to 1 Al"}, "top_above_the_minimum_before_it_eV": {"our DFT code": 0.568, "VASP": 0.565, "difference": "0.003 eV, 0.5% of their mean size"}, "top_above_the_minimum_after_it_eV": {"our DFT code": 0.426, "VASP": 0.425, "difference": "0.001 eV, 0.2% of their mean size"}, "run_times": ["r²SCAN+rVV10 single point on a slab in our DFT code, with a search for lower electronic states, 3 runs (70 atoms): 110 to 169 s each on 16 vCPUs (AMD EPYC, Intel Xeon)."]}